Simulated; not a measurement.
{"title": "O dissolved in C49 TiSi₂, between its sites and at its vacancies", "series": ["Light impurities in C49 TiSi₂, at Si vacancies", "Light impurities in C49 TiSi₂, at Ti vacancies", "Light impurities in C49 TiSi₂, between the sites", "O in silicides, at vacancies", "O in silicides, between the sites"], "method": "Plane-wave PAW DFT in VASP 6.6.1, in a neutral periodic cell of the ideal crystal, of fixed size, with no spin–orbit coupling. The supercells have no spin, though PBEsol tested the guest's main structures for a moment. The learned potentials PET-OMat-S 1.0 and PET-MAD-S 1.6 proposed structures and shaped the optimiser's steps, and give none of the values. r²SCAN relaxed them with quicker settings: a coarse 2×2×2 k-mesh, a smearing of 0.2 eV, a cutoff of 400 eV, and softer PAW datasets, some with fewer semicore shells. Those also gave the guest's force constants, by central differences with the host held still. Its final energies are single points at 500 eV, with the recommended or harder datasets, on a 5×5×5 mesh in the coarse mesh's density (Harris's energy), extrapolated from a smearing of 0.1 eV to none. For those each structure was given any symmetry that it had within 0.1 Å, and stretched to those datasets' lattice, which was relaxed at 800 eV. r²SCAN+rVV10, PBEsol and RPBE gave single points at those structures on the coarse mesh, stretched to each one's own lattice (for r²SCAN+rVV10 only to first order, by the pressure), and take r²SCAN's correction for the mesh and its force constants. Each relaxed its own gases and elements.", "search": "Each potential relaxed the guest from starts all over the crystal and within 2.8 Å of each vacancy, and shook the lowest forms. Forms with a neighbour of another element in the vacancy, and the guest at that neighbour's site, were also sought. r²SCAN screened the unlike low ones by single points, and relaxed the likeliest. A lower form can be missed, and the guest meets no other defect or guest. Twenty random cases were searched again, harder and from another seed but with the same potentials. They gave no lower interstitial, and one trap that was 0.04 eV lower. ", "definitions": "A solution energy is that of putting one guest atom in the crystal, in the lowest form found, and is positive where that costs energy. It's static unless it has the zero-point energies, of the guest and the gas alone. At a vacancy the guest may take the empty site or lie beside it, and the removed atom joins its own pure element (diamond-cubic Si; hexagonal close-packed Ti), so those energies are lower in a crystal that is poor in that element, and the sites are not for one equilibrium. A binding energy is that gained when an interstitial guest meets a vacancy that is already there. A solubility is the guests per host atom in equilibrium with 1 bar of each named gas, for an ideal gas and guests that don't meet. Above about −2 it only says how far the guest's activity must fall for the solution to be dilute, and any compound that the guest forms with the host would cap it. Values at a temperature count the guest's own harmonic vibrations and its equivalent places, but not the host's vibrations, expansion, melting or changes of phase, which can be worth a decade or two. A relaxation volume is the defect's swelling of the crystal at a fixed shape: the rise in the cell's pressure times its volume, over the bulk modulus for an even scaling of the perfect crystal. A free crystal's can differ much where the crystal is anisotropic or its atoms shift under pressure, and a small one even in sign. The strain energy is roughly what the even swelling would release, and hasn't been taken off.", "known_errors": "We found no sound measurement for this sort of guest and host, so these values are unchecked. In tests, a still finer mesh moved solution and binding energies by up to 0.07 eV (6%) in eight cases, harder datasets at 600 eV by up to 0.04 eV (1%) in six, and a self-consistent density moved five solution energies by up to 0.03 eV (1%). Seventeen metals' vacancies were within 3% of a second program's. The fine mesh's own correction can be 0.6 eV (20 to 60%), so the other methods, which borrow it, aren't wholly independent. The cell's size wasn't tested. Relaxation volumes come from the coarse mesh, and were up to 12% off for five interstitials, and probably about 20% for copper's vacancy, though one doubtful test gave 50%.", "host": {"name": "C49 TiSi₂", "structure": "ZrSi₂ type (C49)", "space_group": "Cmcm (63)", "r²SCAN lattice constants, Å": [3.53, 13.537, 3.567], "r²SCAN bulk modulus, under a uniform stretch with no relaxation, GPa": 145, "supercell": "120 sites, about 13 Å or more from their images", "formation energy, eV per atom": {"r²SCAN": -0.54, "r²SCAN+rVV10": -0.57, "PBEsol": -0.67, "RPBE": -0.52}, "r²SCAN mean Bader charges, e": {"Ti": 1.23, "Si": -0.61}}, "forms": {"as an interstitial": {"solution energy, eV": {"from O₂ gas": {"static": {"r²SCAN": -0.67, "r²SCAN+rVV10": -0.76, "PBEsol": -0.68, "RPBE": -0.23}, "with zero-point energies": {"r²SCAN": -0.63, "r²SCAN+rVV10": -0.71, "PBEsol": -0.63, "RPBE": -0.18}}, "from H₂O, leaving H₂": {"static": {"r²SCAN": 1.82, "r²SCAN+rVV10": 1.73, "PBEsol": 1.96, "RPBE": 2.14}, "with zero-point energies": {"r²SCAN": 1.61, "r²SCAN+rVV10": 1.52, "PBEsol": 1.76, "RPBE": 1.94}}}, "agreement": "r²SCAN, r²SCAN+rVV10, PBEsol and RPBE put the static solution energy from O₂ gas from -0.76 to -0.23 eV, a spread of 79% of r²SCAN's value.", "log₁₀ of the solubility in this form": {"under O₂": {"100 °C": {"r²SCAN": 3.8, "r²SCAN+rVV10": 4.9, "PBEsol": 3.8, "RPBE": -2.3}, "400 °C": {"r²SCAN": -0.1, "r²SCAN+rVV10": 0.5, "PBEsol": -0.1, "RPBE": -3.5}, "800 °C": {"r²SCAN": -1.9, "r²SCAN+rVV10": -1.5, "PBEsol": -1.9, "RPBE": -4.0}}, "under H₂O and H₂": {"100 °C": {"r²SCAN": -24.5, "r²SCAN+rVV10": -23.4, "PBEsol": -26.5, "RPBE": -29.0}, "400 °C": {"r²SCAN": -14.6, "r²SCAN+rVV10": -14.0, "PBEsol": -15.8, "RPBE": -17.2}, "800 °C": {"r²SCAN": -9.9, "r²SCAN+rVV10": -9.5, "PBEsol": -10.6, "RPBE": -11.5}}}, "r²SCAN's lowest form": {"form": "The guest lies 1.5 Å from the nearest site, which is one of Si.", "guest's nearest atoms' distances, Å": {"Si": [1.7, 1.76], "Ti": [2.09, 2.09]}, "guest's Bader charge, e": -1.71, "guest's Bader volume, Å³": 9.9, "quanta of the guest's vibrations, meV": [44, 65, 79], "relaxation volume, Å³": 10.2, "strain energy of the fixed cell, eV": 0.03, "atoms around the guest (x y z from it, Å)": "Si -0.37 1.66 0.00; Si 1.35 -1.14 0.00; Ti -0.45 -0.60 -1.95; Ti -0.45 -0.60 1.95; Si -2.22 -1.29 0.00; Si 1.39 1.51 -1.88; Si 1.39 1.51 1.88; Si -2.18 1.44 -1.80; Si -2.18 1.44 1.80; Ti -0.42 -3.36 0.00; Si 3.09 1.42 0.00; Si 1.33 -2.69 -1.76; Si 1.33 -2.69 1.76"}}, "at the Si vacancy": {"site": "Si has 2 kinds of site, and its lowest vacancy found is on the Wyckoff site 4c with or without the guest.", "lone vacancy's formation energy, eV": {"r²SCAN": 0.69, "r²SCAN+rVV10": 0.8, "PBEsol": 1.13, "RPBE": 0.7}, "solution energy, with the making of the vacancy, eV": {"from O₂ gas": {"static": {"r²SCAN": -1.17, "r²SCAN+rVV10": -1.17, "PBEsol": -0.71, "RPBE": -0.74}, "with zero-point energies": {"r²SCAN": -1.15, "r²SCAN+rVV10": -1.15, "PBEsol": -0.69, "RPBE": -0.71}}, "from H₂O, leaving H₂": {"static": {"r²SCAN": 1.32, "r²SCAN+rVV10": 1.32, "PBEsol": 1.93, "RPBE": 1.63}, "with zero-point energies": {"r²SCAN": 1.09, "r²SCAN+rVV10": 1.09, "PBEsol": 1.7, "RPBE": 1.41}}}, "binding energy, eV": {"static": {"r²SCAN": 1.19, "r²SCAN+rVV10": 1.21, "PBEsol": 1.16, "RPBE": 1.21}, "with zero-point energies": {"r²SCAN": 1.21, "r²SCAN+rVV10": 1.23, "PBEsol": 1.18, "RPBE": 1.23}}, "agreement": "r²SCAN, r²SCAN+rVV10, PBEsol and RPBE put the static binding energy from 1.16 to 1.21 eV, a spread of 4% of r²SCAN's value.", "log₁₀ of the vacancies per host atom that would trap half of the guests": {"100 °C": {"r²SCAN": -17.0, "r²SCAN+rVV10": -17.3, "PBEsol": -16.6, "RPBE": -17.2}, "400 °C": {"r²SCAN": -9.8, "r²SCAN+rVV10": -9.9, "PBEsol": -9.5, "RPBE": -9.9}, "800 °C": {"r²SCAN": -6.4, "r²SCAN+rVV10": -6.5, "PBEsol": -6.3, "RPBE": -6.5}}, "in r²SCAN": {"form": "The guest lies 0.84 Å from the nearest site, which is one of Si. Site with no atom of its own within 0.7 Å: Si (0.8 Å from the guest).", "guest's nearest atoms' distances, Å": {"Si": [1.72], "Ti": [2.06, 2.06]}, "guest's Bader charge, e": -1.48, "guest's Bader volume, Å³": 11.6, "quanta of the guest's vibrations, meV": [36, 44, 67], "relaxation volume, Å³": 1.9, "strain energy of the fixed cell, eV": 0.0, "atoms around the guest (x y z from it, Å)": "Si 0.00 1.49 0.86; Ti 1.67 -0.72 0.97; Ti -1.67 -0.72 0.97; Si 0.00 -0.01 2.82; Si 0.00 1.35 -2.53; Si 0.00 -2.77 0.95; Ti -1.79 2.19 -0.86; Ti 1.79 2.19 -0.86; Ti 1.78 -0.69 -2.67; Ti -1.78 -0.69 -2.67; Si -1.73 -2.66 -0.85; Si 1.73 -2.66 -0.85"}}, "at the Ti vacancy": {"lone vacancy's formation energy, eV": {"r²SCAN": 2.93, "r²SCAN+rVV10": 2.99, "PBEsol": 2.92, "RPBE": 2.6}, "solution energy, with the making of the vacancy, eV": {"from O₂ gas": {"static": {"r²SCAN": 1.22, "r²SCAN+rVV10": 1.19, "PBEsol": 1.2, "RPBE": 1.35}, "with zero-point energies": {"r²SCAN": 1.25, "r²SCAN+rVV10": 1.22, "PBEsol": 1.24, "RPBE": 1.39}}, "from H₂O, leaving H₂": {"static": {"r²SCAN": 3.7, "r²SCAN+rVV10": 3.68, "PBEsol": 3.84, "RPBE": 3.72}, "with zero-point energies": {"r²SCAN": 3.49, "r²SCAN+rVV10": 3.46, "PBEsol": 3.62, "RPBE": 3.51}}}, "binding energy, eV": {"static": {"r²SCAN": 1.04, "r²SCAN+rVV10": 1.05, "PBEsol": 1.04, "RPBE": 1.02}, "with zero-point energies": {"r²SCAN": 1.05, "r²SCAN+rVV10": 1.06, "PBEsol": 1.05, "RPBE": 1.03}}, "agreement": "r²SCAN, r²SCAN+rVV10, PBEsol and RPBE put the static binding energy from 1.02 to 1.05 eV, a spread of 3% of r²SCAN's value.", "log₁₀ of the vacancies per host atom that would trap half of the guests": {"100 °C": {"r²SCAN": -14.9, "r²SCAN+rVV10": -15.1, "PBEsol": -15.0, "RPBE": -14.7}, "400 °C": {"r²SCAN": -8.7, "r²SCAN+rVV10": -8.7, "PBEsol": -8.7, "RPBE": -8.5}, "800 °C": {"r²SCAN": -5.8, "r²SCAN+rVV10": -5.8, "PBEsol": -5.8, "RPBE": -5.7}}, "in r²SCAN": {"form": "The guest lies 1.38 Å from the nearest site, which is one of Ti. Site with no atom of its own within 0.7 Å: Ti (1.4 Å from the guest).", "guest's nearest atoms' distances, Å": {"Si": [1.76, 1.76, 1.84]}, "guest's Bader charge, e": -1.75, "guest's Bader volume, Å³": 11.4, "quanta of the guest's vibrations, meV": [44, 59, 67], "relaxation volume, Å³": 1.7, "strain energy of the fixed cell, eV": 0.0, "atoms around the guest (x y z from it, Å)": "Si 1.13 -1.10 -0.78; Si -0.84 -1.03 1.16; Si 0.80 1.36 0.95; Si -0.81 -1.06 -2.54; Si -2.56 -1.09 -0.77; Si -2.42 1.39 1.04; Si 0.95 1.41 -2.48; Ti 2.85 0.92 -0.77; Si 2.77 -1.07 1.04; Si 0.98 -1.09 2.83; Ti -0.81 0.90 2.96; Si 1.00 2.98 -0.72; Ti 1.00 -3.08 1.05"}}}, "run_times": ["a perfect crystal, relaxed in r²SCAN in VASP, 4 runs (2 to 6 atoms): 74 to 1,802 s each on 32 vCPUs (AMD EPYC, Intel Xeon).", "a perfect crystal, relaxed in PBEsol in VASP, 3 runs (2 to 6 atoms): 35 to 1,110 s each on 32 vCPUs (AMD EPYC).", "a perfect crystal, relaxed in RPBE in VASP, 3 runs (2 to 6 atoms): 33 to 1,062 s each on 32 vCPUs (AMD EPYC, Intel Xeon).", "a perfect crystal, relaxed in r²SCAN+rVV10 in VASP, 3 runs (2 to 6 atoms): 77 to 1,292 s each on 32 vCPUs (AMD EPYC, Intel Xeon).", "a reference gas, relaxed in r²SCAN in VASP, with its vibrations, 3 runs (2 to 3 atoms): 197 to 478 s each on 16 vCPUs (AMD EPYC).", "a reference gas, relaxed in PBEsol in VASP, with its vibrations, 3 runs (2 to 3 atoms): 195 to 297 s each on 16 vCPUs (AMD EPYC, Intel Xeon).", "a reference gas, relaxed in RPBE in VASP, with its vibrations, 3 runs (2 to 3 atoms): 90 to 297 s each on 16 vCPUs (AMD EPYC, Intel Xeon).", "a reference gas, relaxed in r²SCAN+rVV10 in VASP, with its vibrations, 3 runs (2 to 3 atoms): 550 to 1,077 s each on 16 vCPUs (AMD EPYC).", "single points in r²SCAN and r²SCAN+rVV10 in VASP, with Bader charges by critic2, and r²SCAN's levels on the fine mesh, 12 runs (119 to 121 atoms): 3,893 to 8,493 s each on 32 vCPUs (AMD EPYC, Intel Xeon).", "a PBEsol single point in VASP, on the coarse mesh, 12 runs (119 to 121 atoms): 499 to 980 s each on 16 vCPUs (AMD EPYC, Intel Xeon).", "a RPBE single point in VASP, on the coarse mesh, 12 runs (119 to 121 atoms): 515 to 1,000 s each on 16 vCPUs (AMD EPYC, Intel Xeon).", "a search for forms and paths with the learned potential PET-OMat-S 1.0, which only proposes structures (121 atoms): 1,895 s on 8 vCPUs (Intel Xeon).", "a search for forms and paths with the learned potential PET-MAD-S 1.6, which only proposes structures (121 atoms): 1,623 s on 8 vCPUs (AMD EPYC).", "the choice of the next runs, with any further paths from the learned potential PET-OMat-S 1.0, 5 runs: 2 to 4 s each on 4 vCPUs (AMD EPYC, Intel Xeon).", "a r²SCAN single point in VASP, to screen a proposed structure, 47 runs (119 to 121 atoms): 550 to 1,521 s each on 16 vCPUs (AMD EPYC, Intel Xeon).", "a r²SCAN relaxation in VASP, with the guest's force constants, 7 runs (120 to 121 atoms): 1,990 to 4,387 s each on 32 vCPUs (AMD EPYC).", "a r²SCAN search for a saddle in VASP, with the guest's force constants and a descent to its ends, 8 runs (121 atoms): 3,878 to 9,470 s each on 32 vCPUs (AMD EPYC, Intel Xeon).", "PBEsol single points in VASP, with and without spin, 4 runs (120 to 121 atoms): 1,744 to 2,480 s each on 16 vCPUs (AMD EPYC).", "a search for single sites' forms with the learned potential PET-MAD-S 1.6, which only proposes structures, 2 runs (119 atoms): 525 to 551 s each on 4 vCPUs (AMD EPYC).", "a search for single sites' forms with the learned potential PET-OMat-S 1.0, which only proposes structures, 2 runs (119 atoms): 313 to 382 s each on 4 vCPUs (AMD EPYC).", "a r²SCAN relaxation in VASP, 2 runs (119 atoms): 767 to 2,334 s each on 32 vCPUs (AMD EPYC, Intel Xeon).", "a search for the guest's forms at a vacancy with the learned potential PET-OMat-S 1.0, which only proposes structures, 4 runs (120 atoms): 86 to 348 s each on 8 vCPUs (AMD EPYC, Intel Xeon).", "a search for the guest's forms at a vacancy with the learned potential PET-MAD-S 1.6, which only proposes structures, 2 runs (120 atoms): 188 to 285 s each on 8 vCPUs (AMD EPYC, Intel Xeon)."]}